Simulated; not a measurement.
{"series": "Diffusion of W in place of Rh, with one Rh vacancy, along grain boundaries of RhAl (CsCl type)", "what_changes": "the boundary", "about": "These values are gathered from the members' own records, and the series may have further members that aren't given here. A pair of members is compared in the methods that have both. The methods disagree on it if two put it in opposite orders, each by more than any stated margin, and it's otherwise too close to tell if one is within that margin. Signs are counted likewise. A percentage is null where the mean size is within the margin. Agreement between methods doesn't show that they're right.", "quantities": [{"quantity": "migration barrier in the easiest direction, in eV", "methods_and_checks": ["r²SCAN forms and saddles in the DFT code, from a learned potential's search, with the other methods as single points on those structures, scaled to their own lattices. They're at 0 K, with one defect in a small periodic cell. Each migration barrier counts from the lowest state in its own cell, so a boundary that binds the mover can have a higher one than the crystal and still carry more. A migration barrier leaves out the cost of forming the defect. Antisites weren't sought beside a guest, while one of the host's own defects stands for any small group that was found with that atom less or more. Too few measurements could be compared to pass or fail our migration barriers in conducting compounds. The mean error of r²SCAN was 1.56 eV for 3 loosely measured activation energies of guests in films of TiN (205% of their size, with all of ours too high). Such measurements disagree widely, and a film may have open gaps between its grains."], "members": [{"member": "Σ3 (112)[1-10] symmetric tilt boundary", "note": "For W in place of Rh, with one Rh vacancy, at the boundary: in this narrow cell it can travel through its periodic image, by a closed row of displaced atoms or by leaving a part of itself behind, which is no lone defect's route. Such forms, and the hops whose proposed paths do so, were set aside. ", "r²SCAN": 3.74, "PBEsol": 3.66, "RPBE": 3.3}, {"member": "Σ5 (310)[001] symmetric tilt boundary", "r²SCAN": 2.14, "PBEsol": 2.03, "RPBE": 1.86}, {"member": "Σ3 (111)[1-10] symmetric tilt boundary", "note": "For W in place of Rh, with one Rh vacancy, at the boundary: its route along [1-10] passes a form with an atom on another element's site, and such routes weren't sought systematically.", "r²SCAN": 2.76, "PBEsol": 2.66, "RPBE": 2.46}], "agreement": {"margin": 0.05, "all methods": {"on_each_member's_sign": {"agree": 3, "disagree": 0}, "on_each_pair's_order": {"agree": 3, "disagree": 0}}, "PBEsol against r²SCAN": {"on_each_member's_sign": {"agree": 3, "disagree": 0}, "on_each_pair's_order": {"agree": 3, "disagree": 0}, "mean_difference": -0.0967, "mean_absolute_difference_as_percent_of_the_mean_size": 3.4, "mean_absolute_difference_in_changes_between_members_as_percent_of_their_mean_size": 1.9}, "RPBE against r²SCAN": {"on_each_member's_sign": {"agree": 3, "disagree": 0}, "on_each_pair's_order": {"agree": 3, "disagree": 0}, "mean_difference": -0.34, "mean_absolute_difference_as_percent_of_the_mean_size": 11.8, "mean_absolute_difference_in_changes_between_members_as_percent_of_their_mean_size": 10.0}}}, {"quantity": "segregation energy of the lowest state, in eV (negative where it's bound)", "methods_and_checks": ["r²SCAN forms and saddles in the DFT code, from a learned potential's search, with the other methods as single points on those structures, scaled to their own lattices. They're at 0 K, with one defect in a small periodic cell. Each migration barrier counts from the lowest state in its own cell, so a boundary that binds the mover can have a higher one than the crystal and still carry more. A migration barrier leaves out the cost of forming the defect. Antisites weren't sought beside a guest, while one of the host's own defects stands for any small group that was found with that atom less or more. Too few measurements could be compared to pass or fail our migration barriers in conducting compounds. The mean error of r²SCAN was 1.56 eV for 3 loosely measured activation energies of guests in films of TiN (205% of their size, with all of ours too high). Such measurements disagree widely, and a film may have open gaps between its grains. The perfect crystal's energy, from which a segregation energy counts, is corrected to a cell of 432 sites, by r²SCAN's change there, in every method. "], "members": [{"member": "Σ3 (112)[1-10] symmetric tilt boundary", "note": "For W in place of Rh, with one Rh vacancy, at the boundary: in this narrow cell it can travel through its periodic image, by a closed row of displaced atoms or by leaving a part of itself behind, which is no lone defect's route. Such forms, and the hops whose proposed paths do so, were set aside. ", "r²SCAN": -0.56, "PBEsol": -0.5, "RPBE": -0.45}, {"member": "Σ5 (310)[001] symmetric tilt boundary", "r²SCAN": -1.07, "PBEsol": -1.0, "RPBE": -0.9}, {"member": "Σ3 (111)[1-10] symmetric tilt boundary", "note": "For W in place of Rh, with one Rh vacancy, at the boundary: its route along [1-10] passes a form with an atom on another element's site, and such routes weren't sought systematically.", "r²SCAN": -0.66, "PBEsol": -0.67, "RPBE": -0.53}], "agreement": {"margin": 0.05, "all methods": {"on_each_member's_sign": {"agree": 3, "disagree": 0}, "on_each_pair's_order": {"agree": 3, "disagree": 0}}, "PBEsol against r²SCAN": {"on_each_member's_sign": {"agree": 3, "disagree": 0}, "on_each_pair's_order": {"agree": 3, "disagree": 0}, "mean_difference": 0.04, "mean_absolute_difference_as_percent_of_the_mean_size": 6.1, "mean_absolute_difference_in_changes_between_members_as_percent_of_their_mean_size": 15.7}, "RPBE against r²SCAN": {"on_each_member's_sign": {"agree": 3, "disagree": 0}, "on_each_pair's_order": {"agree": 3, "disagree": 0}, "mean_difference": 0.137, "mean_absolute_difference_as_percent_of_the_mean_size": 17.9, "mean_absolute_difference_in_changes_between_members_as_percent_of_their_mean_size": 11.8}}}, {"quantity": "migration barrier in the easiest direction less the perfect crystal's, in eV", "methods_and_checks": ["r²SCAN forms and saddles in the DFT code, from a learned potential's search, with the other methods as single points on those structures, scaled to their own lattices. They're at 0 K, with one defect in a small periodic cell. Each migration barrier counts from the lowest state in its own cell, so a boundary that binds the mover can have a higher one than the crystal and still carry more. A migration barrier leaves out the cost of forming the defect. Antisites weren't sought beside a guest, while one of the host's own defects stands for any small group that was found with that atom less or more. Too few measurements could be compared to pass or fail our migration barriers in conducting compounds. The mean error of r²SCAN was 1.56 eV for 3 loosely measured activation energies of guests in films of TiN (205% of their size, with all of ours too high). Such measurements disagree widely, and a film may have open gaps between its grains."], "members": [{"member": "Σ3 (112)[1-10] symmetric tilt boundary", "note": "For W in place of Rh, with one Rh vacancy, at the boundary: in this narrow cell it can travel through its periodic image, by a closed row of displaced atoms or by leaving a part of itself behind, which is no lone defect's route. Such forms, and the hops whose proposed paths do so, were set aside. ", "r²SCAN": -0.06, "PBEsol": -0.08, "RPBE": -0.21}, {"member": "Σ5 (310)[001] symmetric tilt boundary", "r²SCAN": -1.66, "PBEsol": -1.71, "RPBE": -1.65}, {"member": "Σ3 (111)[1-10] symmetric tilt boundary", "note": "For W in place of Rh, with one Rh vacancy, at the boundary: its route along [1-10] passes a form with an atom on another element's site, and such routes weren't sought systematically.", "r²SCAN": -1.04, "PBEsol": -1.08, "RPBE": -1.05}], "agreement": {"margin": 0.05, "all methods": {"on_each_member's_sign": {"agree": 3, "disagree": 0}, "on_each_pair's_order": {"agree": 3, "disagree": 0}}, "PBEsol against r²SCAN": {"on_each_member's_sign": {"agree": 3, "disagree": 0}, "on_each_pair's_order": {"agree": 3, "disagree": 0}, "mean_difference": -0.0367, "mean_absolute_difference_as_percent_of_the_mean_size": 4.0, "mean_absolute_difference_in_changes_between_members_as_percent_of_their_mean_size": 1.9}, "RPBE against r²SCAN": {"on_each_member's_sign": {"agree": 3, "disagree": 0}, "on_each_pair's_order": {"agree": 3, "disagree": 0}, "mean_difference": -0.05, "mean_absolute_difference_as_percent_of_the_mean_size": 6.2, "mean_absolute_difference_in_changes_between_members_as_percent_of_their_mean_size": 10.0}}}, {"quantity": "activation energy of that mover's dilute flux in the easiest direction less the perfect crystal's, in eV (with the segregation energy counted)", "methods_and_checks": ["r²SCAN forms and saddles in the DFT code, from a learned potential's search, with the other methods as single points on those structures, scaled to their own lattices. They're at 0 K, with one defect in a small periodic cell. Each migration barrier counts from the lowest state in its own cell, so a boundary that binds the mover can have a higher one than the crystal and still carry more. A migration barrier leaves out the cost of forming the defect. Antisites weren't sought beside a guest, while one of the host's own defects stands for any small group that was found with that atom less or more. Too few measurements could be compared to pass or fail our migration barriers in conducting compounds. The mean error of r²SCAN was 1.56 eV for 3 loosely measured activation energies of guests in films of TiN (205% of their size, with all of ours too high). Such measurements disagree widely, and a film may have open gaps between its grains. The perfect crystal's energy, from which a segregation energy counts, is corrected to a cell of 432 sites, by r²SCAN's change there, in every method. "], "members": [{"member": "Σ3 (112)[1-10] symmetric tilt boundary", "note": "For W in place of Rh, with one Rh vacancy, at the boundary: in this narrow cell it can travel through its periodic image, by a closed row of displaced atoms or by leaving a part of itself behind, which is no lone defect's route. Such forms, and the hops whose proposed paths do so, were set aside. ", "r²SCAN": -0.63, "PBEsol": -0.59, "RPBE": -0.67}, {"member": "Σ5 (310)[001] symmetric tilt boundary", "r²SCAN": -2.73, "PBEsol": -2.71, "RPBE": -2.55}, {"member": "Σ3 (111)[1-10] symmetric tilt boundary", "note": "For W in place of Rh, with one Rh vacancy, at the boundary: its route along [1-10] passes a form with an atom on another element's site, and such routes weren't sought systematically.", "r²SCAN": -1.71, "PBEsol": -1.75, "RPBE": -1.58}], "agreement": {"margin": 0.05, "all methods": {"on_each_member's_sign": {"agree": 3, "disagree": 0}, "on_each_pair's_order": {"agree": 3, "disagree": 0}}, "PBEsol against r²SCAN": {"on_each_member's_sign": {"agree": 3, "disagree": 0}, "on_each_pair's_order": {"agree": 3, "disagree": 0}, "mean_difference": 0.00667, "mean_absolute_difference_as_percent_of_the_mean_size": 2.0, "mean_absolute_difference_in_changes_between_members_as_percent_of_their_mean_size": 3.8}, "RPBE against r²SCAN": {"on_each_member's_sign": {"agree": 3, "disagree": 0}, "on_each_pair's_order": {"agree": 3, "disagree": 0}, "mean_difference": 0.09, "mean_absolute_difference_as_percent_of_the_mean_size": 6.9, "mean_absolute_difference_in_changes_between_members_as_percent_of_their_mean_size": 10.5}}}]}